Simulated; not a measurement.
{"property": "binding of a point defect to a dislocation", "host": "Ag", "host_structure": "fcc", "dislocation": "1/2⟨110⟩ edge dislocation", "burgers_vector": "1/2⟨110⟩, 2.87 Å long", "line": "⟨112⟩", "glide_plane": "{111}", "defect": "Ta in place of Ag", "series": ["Substitutes for Ag, and its vacancy, at the 1/2⟨110⟩ edge dislocation in Ag, by defect", "Ta in place of Ag at the dislocations of Ag, by dislocation", "Substitutional Ta at the 1/2⟨110⟩ edge dislocation in fcc elements, by host"], "definition": "The defect's energy in the perfect crystal less that at its best place found at the core, each over the same cell without it, so that a positive value means attraction. The defect is defined by the atoms added and removed, and may take any shape.", "cell": "A periodic cell of 744 atoms, 9.9 Å long along the line, has two straight dislocations of opposite sign. Each lies 25 Å from the nearest other, and the cell was strained to cancel its mean normal stresses across the line, which leaves shear stresses of up to 0.5 GPa. Like dislocations repeat every 45 Å on a glide plane, which makes a split or spread core narrower than a lone one. One dislocation takes the defect.", "method": "Plane-wave PAW DFT in our DFT code, at 0 K, with no vibrations or spin–orbit coupling. Every run has a cutoff of 330 eV (the middle of its fade, and below the program's default for many elements), with our DFT code's larger frozen core for Ag, and Gaussian smearing of 0.25 eV. PBEsol relaxed the structures, at its own lattice. The values in r²SCAN and RPBE are single points on those, scaled to each one's own volume. Each supercell's energy follows our DFT code's search for lower electronic states, magnetic ones included. The reference is a perfect supercell of 288 atoms with the same length along the line. Forces are under 0.02 eV/Å, with the atoms over 11 Å across the line from the defect held, on a 1×1×2 k-mesh that is shifted by a quarter step. Half-shifted meshes of 2×2×6 and 3×3×6 in the two cells, run from the same moments with no new search, change PBEsol's binding by -0.07 eV, which is added to each method's value. They also decide between places within 0.08 eV.", "search": "At the core the learned potential PET-MAD made 39 relaxations, from unlike sites and from random leaps. DFT relaxed 6 structures: the lowest of those and some sites picked for their strain or bonding. The perfect crystal was searched likewise, with 1 in DFT.", "known_errors": "This kind of calculation narrowly missed its check against measurements. r²SCAN gave 9 of 13 bindings within a factor of 1.5 (median error 18%), while H in Al, N in Fe, O in Ta and Ag in Al were 36 to 70% too weak. Differences between like cases had 13 of 16 signs right, but a median error of 53%, where 50% was allowed. That covers only the hosts Al, Fe, Ni, Cu, Ag, Ta and W. In a test with embedded-atom potentials, this cell bound a vacancy 16% more strongly in Al and 26% more strongly in Cu than a cell over twice as wide. In 5 DFT repeats, a line at least half as long again changed the binding by 0.015 eV (3%) on average. In 11 random cases, a search twice as wide and from another seed changed none by over 0.03 eV (3%). On nine bindings in Al, Cu, Mo and W, eight of them in smaller cells, r²SCAN in VASP differed by 0.012 eV (2%) on average, and by at most 0.035 eV (9%). On 27 in Al, Nb and Ta it differed by 0.029 eV (4%) on average, and most for Fe, whose moments differed too: by 0.12 eV (14%) in Ta, and by 0.23 eV in Nb, where our DFT code found no binding. In 58 tests of r²SCAN, PBEsol and RPBE on small cells, these settings gave forces within 0.5% of those at 600 eV with the default cores.", "doubts": ["Some of these results are doubtful; see the notes after them."], "binding_energy_eV": {"PBEsol": -0.02, "r²SCAN": -0.01, "RPBE": -0.01}, "agreement": "At least one is within 0.03 eV of zero, so the sign is unsure. They span 0.01 eV, or 75% of their mean size.", "by_place": {"about": "PBEsol's binding at each unlike place that it relaxed, on the relaxations' mesh, plus the finer meshes' change of the best place's binding. So the other rows can be 0.1 eV off.", "columns": ["x from the core's middle (Å)", "y", "the clean site's volume (% over the crystal's)", "nearest atoms", "binding (eV)"], "rows": [[-2.8, -5.6, -1.3, "12 Ag at 2.79–2.89 Å", -0.02], [18.1, -0.4, 0.0, "12 Ag at 2.84–2.87 Å", -0.01, "between the dislocations"], [0.0, 3.8, 3.1, "12 Ag at 2.82–2.99 Å", -0.04], [-5.5, -3.2, -2.1, "12 Ag at 2.78–2.88 Å", -0.05], [-6.1, 1.5, 5.7, "13 Ag at 2.78–3.37 Å", -0.09], [-5.4, -0.8, -2.0, "11 Ag at 2.73–2.90 Å", -0.13]]}, "structures_in_PBEsol": {"about": "Of the main states. Atoms are given in Å from the guest, with z along the line, and at the core y normal to {111}. The crystal's nearest neighbours are 2.87 Å apart. A Löwdin charge depends on its basis, and suits only a comparison of the two places.", "clean_core": {"atoms_unlike_the_crystal's_by_common_neighbour_analysis_in_4.96_ang_of_line": {"hcp": 12, "other": 9}}, "at_the_core": {"ang_from_the_core's_middle": 6.3, "side": "the extra half-plane's (compressed)", "clean_site's_Voronoi_volume_percent_over_the_crystal's": -1.3, "nearest_atoms": "12 Ag at 2.79–2.89 Å", "ang_off_its_site": 0.0, "host_atoms_that_moved_over_0.3_bonds": 0, "Lowdin_charge_e": -0.33, "moment_added_to_the_cell_muB": 0.0, "atoms": ["Ta 0.00 0.00 0.00", "Ag 2.79 -0.01 -0.02", "Ag -2.79 0.03 0.05", "Ag -1.40 0.01 -2.46", "Ag 1.39 0.00 2.46", "Ag 1.39 -0.01 -2.49", "Ag -1.37 2.36 0.82", "Ag -1.42 -2.34 -0.80", "Ag 1.41 2.36 0.77", "Ag -1.39 0.02 2.50", "Ag 1.38 -2.36 -0.83", "Ag -0.02 -2.35 1.65", "Ag 0.02 2.35 -1.68", "Ag -2.76 2.40 -1.63", "Ag 2.79 -2.39 1.65", "Ag -2.83 -2.33 1.70", "Ag 0.02 2.38 3.28", "Ag 2.80 2.38 -1.73", "Ag -0.02 -2.38 -3.31"]}, "in_the_perfect_crystal": {"nearest_atoms": "12 Ag at 2.85–2.86 Å", "ang_off_its_site": 0.0, "host_atoms_that_moved_over_0.3_bonds": 0, "Lowdin_charge_e": -0.3, "moment_added_to_the_cell_muB": 0.0, "atoms": ["Ta 0.00 0.00 0.00", "Ag 0.00 -2.33 1.64", "Ag 0.00 2.33 -1.64", "Ag -2.85 0.00 0.00", "Ag 2.85 0.00 0.00", "Ag -1.42 0.00 2.48", "Ag 1.42 0.00 -2.48", "Ag 1.43 -2.33 -0.83", "Ag -1.43 2.33 0.83", "Ag -1.43 0.00 -2.48", "Ag 1.43 0.00 2.48", "Ag -1.43 -2.33 -0.83", "Ag 1.43 2.33 0.83", "Ag -2.87 2.34 -1.65", "Ag -2.87 -2.35 1.66", "Ag 2.87 2.35 -1.66", "Ag 2.88 -2.34 1.65", "Ag 0.00 -2.35 -3.32", "Ag 0.00 2.35 3.32"]}}, "notes_on_the_results": {"doubts": ["The defect is hardly bound or is repelled, so the value is only that of the best place tried, 6 Å from the core's middle, and would tend to zero farther out."]}, "run_times": ["PBEsol relaxation of the host alone in the dipole's cell, with a search for lower electronic states, in our DFT code (744 atoms): 207 s on one H200.", "a search of a defect's sites and shapes, with the learned potential PET-MAD, 2 runs (288 to 744 atoms): 109 to 171 s each on 16 vCPUs (AMD EPYC).", "PBEsol relaxation of the defect in the dipole's cell, with a search for lower electronic states, in our DFT code, 6 runs (744 atoms): 253 to 276 s each on one H100.", "PBEsol single point of the host alone in the dipole's cell, on a finer mesh, in our DFT code (744 atoms): 96 s on one H200.", "PBEsol single point of the defect in the dipole's cell, on a finer mesh, in our DFT code, 3 runs (744 atoms): 266 to 293 s each on one H100.", "r²SCAN single point of the defect in the dipole's cell, with a search for lower electronic states, in our DFT code (744 atoms): 418 s on one H100.", "r²SCAN single point of the host alone in the dipole's cell, with a search for lower electronic states, in our DFT code (744 atoms): 300 s on one H100.", "RPBE single point of the defect in the dipole's cell, with a search for lower electronic states, in our DFT code (744 atoms): 280 s on one H100.", "RPBE single point of the host alone in the dipole's cell, with a search for lower electronic states, in our DFT code (744 atoms): 197 s on one H200.", "PBEsol relaxation of the host alone in the perfect supercell, with a search for lower electronic states, in our DFT code (288 atoms): 394 s on 32 vCPUs (AMD EPYC).", "PBEsol relaxation of the defect in the perfect supercell, with a search for lower electronic states, in our DFT code (288 atoms): 35 s on one H100.", "PBEsol single point of the host alone in the perfect supercell, on a finer mesh, in our DFT code (288 atoms): 27 s on one H200.", "PBEsol single point of the defect in the perfect supercell, on a finer mesh, in our DFT code (288 atoms): 34 s on one H100.", "r²SCAN single point of the defect in the perfect supercell, with a search for lower electronic states, in our DFT code (288 atoms): 63 s on one H100.", "r²SCAN single point of the host alone in the perfect supercell, with a search for lower electronic states, in our DFT code (288 atoms): 821 s on 32 vCPUs (AMD EPYC).", "RPBE single point of the defect in the perfect supercell, with a search for lower electronic states, in our DFT code (288 atoms): 41 s on one H100.", "RPBE single point of the host alone in the perfect supercell, with a search for lower electronic states, in our DFT code (288 atoms): 510 s on 32 vCPUs (AMD EPYC)."]}